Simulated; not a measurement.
{"formula": "Y2O(CN2)2", "space_group": "C2/c", "property": "band gap", "method": {"name": "HSE06, without phonons or spin–orbit coupling, but for the values that name the coupling", "program": "dft", "known_error": "In our tests on crystals other than halides to which it gave 4 to 6 eV, HSE06 missed 14 measured band gaps by 0.4 eV on average, nearly always too narrow, and 28 edges of absorption by as much, either way."}, "notes": ["HSE06's band edges were sought on its k-mesh, at points where the ground state's bands lie at or near their edges, and where its own levels pointed to a narrower gap. So a place that symmetry doesn't fix is usually taken from those bands, and is only rough.", "Coordinates of k are in the reciprocal axes of the conventional cell."], "structure": {"cell": {"a": 12.813, "b": 5.879, "c": 5.833, "beta": 104.06}, "sites": [["Y", "8f", 0.0994, 0.2126, 0.0754], ["C", "8f", 0.1537, 0.2782, 0.6091], ["O", "4e", 0, 0.9694, 0.25], ["N", "8f", 0.0927, 0.3904, 0.4553], ["N", "8f", 0.2096, 0.1583, 0.7619]], "relaxed_in": "r²SCAN", "starting_structure": "a guess, made by putting other elements into another crystal's structure, and relaxing or resizing it with learned potentials"}, "values": {"band_gap_eV": 4.74, "gap_type": "indirect", "valence_top_at": "near k = (1.05, 0.01, −0.41)", "conduction_bottom_at": "near k = (0.27, 0, −0.33)", "least_direct_gap_eV": 4.93, "least_direct_gap_at": "near k = (0.46, 0.42, −0.37)", "band_gap_with_spin_orbit_eV": 4.74}, "ground_state": {"method": "r²SCAN", "program": "dft", "energy_above_hull_meV_per_atom": 46, "band_gap_eV": 3.91, "magnetic_order": "none"}, "notes_on_the_results": {"notes": ["Spin–orbit coupling doesn't change the gap in r²SCAN on this structure, and so is taken not to change HSE06's."]}, "run_times": {"this_property": ["HSE06 single point with band energies (18 atoms, 30 k-points, bands at 8 k-points): 14 s on 16 vCPUs (AMD EPYC).", "r²SCAN+SOC single point with band energies (18 atoms, 48 k-points, with a search for the band edges over many further k-points): 16 s on 16 vCPUs (AMD EPYC).", "Together these used 8.0 vCPU-minutes.", "Of these, the runs added for a study of the band edges with spin–orbit coupling (methods run: r²SCAN+SOC) used 4.3 vCPU-minutes.", "A calculation may also rest on runs that weren't added for it."]}}